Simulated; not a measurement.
{"material": "Pnnm FeP₂(001) on P6₃/mmc AgCoO₂(0001)", "family": "junctions of semiconductors and insulators", "design": {"substrate": "AgCoO2", "film": "FeP2", "fit": 1}, "method": "One abrupt interface between two stoichiometric slabs in vacuum, at 0 K, with the film strained to the substrate. Indices are on the axes of each space group's standard setting. Each crystal was relaxed beforehand in r²SCAN+rVV10 in VASP. The learned potential PET-MAD ranked its faces and endings, and with D3 chose the arrangement, and but for magnetic metals and some other magnets set the film's thinning and inner displacements and each slab's far face, which DFT holds as they are. r²SCAN+rVV10 in our DFT code (PAW, 480 eV, dipole correction) relaxed up to 6 Å on each side of the interface, and the same atoms of each slab alone, for up to three pairs of endings. The values are those of the pair with the highest work of separation less the cost of its two cuts, which is the potential's less what the bare slabs gain in DFT. Band edges are those of the unstrained bulk crystals in HSE06, plus any spin–orbit shift from r²SCAN in VASP, lined up by the atoms' potentials in each slab's middle, and followed to the interface along any field there.", "check_against_measurements": {"summary": "The valence offsets were compared with published measurements on 103 pairs, whatever face was measured, and the conduction offsets on 40, many of them derived from measured gaps. They were 0.91 and 0.93 eV off (root mean square). Half of the valence offsets were within 0.38 eV, but 19 missed by over 1 eV, and the worst by 3.9 eV. Sorted afterwards, those with a face that is said to be made neutral by a partly filled plane, or with a warning of a field, did no better than predicting no change, and those with a gap of over 6 eV were about 1.2 eV off. The work and the dipole are unchecked. About a fifth of the library was added after this comparison: most of its magnets, ordered alloys and semimetals, every crystal of over 24 atoms, and those with Pr, Nd or a noble gas.", "properties": {"valence offset": {"bar": "missed, with a mean error in a change of 0.92 eV, against a bar of 0.35 and 1.76 for predicting no change", "least_change_taken_as_resolved": "0.95 eV"}, "conduction offset": {"bar": "missed, with a mean error in a change of 0.70 eV, against a bar of 0.35 and 1.42 for predicting no change", "least_change_taken_as_resolved": "0.95 eV"}}}, "warnings": ["Nothing tests how far the two crystals would react in time, or whether this interface could be grown. Other faces, endings or oxygen contents can give very different values."], "caution": "Some of these results are doubtful; see the notes after them.", "substrate": {"formula": "AgCoO2", "space_group": "P6_3/mmc", "lattice_lengths_A": [2.853, 2.853, 12.242], "face": "(0001)", "cells_in_the_ending": 2, "outer_planes_before_relaxing": "Ag, O₂ at 2.1 Å", "on_the_relaxed_bare_face": "each element's outermost atom lies at a depth of 0.0 Å for Ag, 1.7 Å for O and 2.7 Å for Co", "hse06_gap_eV": 2.8, "r2scan_rvv10_gap_without_spin_orbit_coupling_eV": 1.12, "spin_orbit_coupling_included": true, "bare_ionisation_energy_eV": 5.26, "bare_electron_affinity_eV": 2.47}, "film": {"formula": "FeP2", "space_group": "Pnnm", "lattice_lengths_A": [4.918, 5.621, 2.711], "face": "(001)", "cells_in_the_ending": 1, "outer_planes_before_relaxing": "FeP₂, FeP₂ at 1.4 Å, FeP₂ at 2.7 Å", "on_the_relaxed_bare_face": "each element's outermost atom lies at a depth of 0.0 Å for P and 0.0 Å for Fe", "note": "The lattice lengths are the unstrained crystal's, and the bare levels the strained film's.", "hse06_gap_eV": 1.61, "r2scan_rvv10_gap_without_spin_orbit_coupling_eV": 0.68, "spin_orbit_coupling_included": false, "bare_ionisation_energy_eV": 5.74, "bare_electron_affinity_eV": 4.12}, "fit": "1 cell of FeP₂(001) on 4 of AgCoO₂(0001), with [100] along [1-100], in 28.2 Å² and 115 atoms; the film is strained by +1.5% and +0.5% in the plane and −0.5% along its normal", "values": {"valence_offset_eV": 0.45, "conduction_offset_eV": -0.73, "work_of_separation_J_per_m2": 2.28, "shortest_distance_across_A": 2.43, "interface_dipole_eV": 0.92, "alignment": "straddling (type I), with the lower conduction edge in FeP₂ and the higher valence edge in FeP₂"}, "standard_errors": {}, "definitions": {"valence_offset_eV": "The film's valence edge less the substrate's.", "conduction_offset_eV": "The film's conduction edge less the substrate's.", "work_of_separation_J_per_m2": "The energy to part the interface into two relaxed slabs, with the film still strained.", "shortest_distance_across_A": "The shortest distance between an atom of the substrate and one of the film.", "interface_dipole_eV": "How far joining raises the film's levels against the substrate's, from where a common vacuum level puts them."}, "search": ["the learned potential PET-MAD, with D3's dispersion, relaxed 32 placings, and has a work of separation of 2.21 J/m² for this one", "AgCoO₂(0001) is made neutral by a partly filled outer plane, and ends, before relaxing and in 2 cells of its face, in Ag, O₂ at 2.1 Å", "FeP₂ ends, before relaxing and in one cell of its face, in FeP₂, FeP₂ at 1.4 Å, FeP₂ at 2.7 Å"], "other_endings": [], "bonding": "shortest distance across 2.43 Å (P–Ag, the film's atom first); contacts within 1.17 times their covalent radii and 0.7 Å of both atoms' shortest: P–Ag 14.2 per nm² at 2.43–2.87 Å, Fe–Ag 10.6 per nm² at 2.75–2.85 Å", "structure": {"cell_A": [[0.0, 4.941, 0.0], [-5.706, 0.0, 0.0], [0.0, 0.0, 60.48]], "symbols": "Ag O O Co Co O O Ag Ag O O Co Co O O Ag Ag O O Co Co O O Ag Ag O O Co Co O O Ag Ag O O Co Co O O Ag Ag O O Co Co O O Ag Ag O O Co Co O O Ag Ag O O Co Co O O Ag Fe P P Fe P P Fe P P Fe P P Fe P P Fe P P Fe P P Fe P P Fe P P Fe P P Fe P P Fe P P Fe P P Fe P P Fe P P Fe P P Fe P P", "substrate_atoms": 64, "positions_from_the_learned_potential_A": [[-1.42, 0.67, 7.01], [-1.43, 4.15, 8.73], [-2.85, 1.62, 8.69], [-2.85, 0.0, 9.69], [-1.43, 2.48, 9.63], [-1.43, 0.84, 10.61], [-2.85, 3.28, 10.59], [-1.43, 0.82, 12.7], [-2.85, 3.29, 12.7], [-1.43, 0.82, 14.81], [-2.85, 3.29, 14.81], [-2.85, 0.0, 15.76], [-1.43, 2.47, 15.76], [-1.43, 4.12, 16.72], [-2.85, 1.65, 16.72], [-1.43, 4.12, 18.82], [-2.85, 1.65, 18.82], [-1.43, 4.12, 20.93], [-2.85, 1.65, 20.93], [-2.85, 0.0, 21.89], [-1.43, 2.47, 21.89], [-1.43, 0.82, 22.84], [-2.85, 3.29, 22.84], [-1.43, 0.82, 24.95], [-2.85, 3.29, 24.95], [-1.43, 0.81, 27.04], [-2.85, 3.31, 27.02], [-2.85, 0.0, 28.01], [-1.43, 2.48, 27.96], [-1.44, 4.11, 28.95], [-2.85, 1.67, 28.93], [-2.2, 2.89, 30.78], [-4.27, 0.67, 7.01], [-4.28, 4.15, 8.73], [-0.0, 1.62, 8.69], [-0.0, 0.0, 9.69], [-4.28, 2.48, 9.63], [-4.28, 0.84, 10.61], [-0.0, 3.28, 10.59], [-4.28, 0.82, 12.7], [-0.0, 3.29, 12.7], [-4.28, 0.82, 14.81], [-0.0, 3.29, 14.81], [0.0, 0.0, 15.76], [-4.28, 2.47, 15.76], [-4.28, 4.12, 16.72], [-5.71, 1.65, 16.72], [-4.28, 4.12, 18.82], [-5.71, 1.65, 18.82], [-4.28, 4.12, 20.93], [-5.71, 1.65, 20.93], [0.0, 0.0, 21.89], [-4.28, 2.47, 21.89], [-4.28, 0.82, 22.84], [-0.0, 3.29, 22.84], [-4.28, 0.82, 24.95], [-0.0, 3.29, 24.95], [-4.28, 0.8, 27.04], [-0.01, 3.31, 27.02], [-0.0, 4.94, 28.0], [-4.28, 2.47, 27.95], [-4.3, 4.1, 28.93], [-5.7, 1.67, 28.91], [-5.05, 2.88, 30.67], [-2.22, 0.42, 53.46], [-4.27, 4.57, 53.47], [-0.18, 1.22, 53.47], [-5.08, 2.89, 52.27], [-2.98, 2.06, 52.29], [-1.48, 3.73, 52.29], [-2.23, 0.42, 50.87], [-4.33, 4.53, 50.89], [-0.12, 1.26, 50.89], [-5.08, 2.9, 49.56], [-2.97, 2.05, 49.56], [-1.49, 3.73, 49.56], [-2.23, 0.43, 48.23], [-4.34, 4.53, 48.23], [-0.11, 1.26, 48.23], [-5.08, 2.89, 46.88], [-2.97, 2.05, 46.88], [-1.49, 3.74, 46.88], [-2.23, 0.43, 45.53], [-4.34, 4.53, 45.53], [-0.11, 1.26, 45.53], [-5.08, 2.89, 44.18], [-2.97, 2.05, 44.18], [-1.49, 3.74, 44.18], [-2.23, 0.43, 42.83], [-4.34, 4.53, 42.83], [-0.11, 1.26, 42.83], [-5.08, 2.89, 41.48], [-2.97, 2.05, 41.49], [-1.49, 3.74, 41.49], [-2.23, 0.43, 40.14], [-4.34, 4.53, 40.13], [-0.11, 1.26, 40.14], [-5.08, 2.89, 38.79], [-2.97, 2.05, 38.79], [-1.49, 3.74, 38.79], [-2.23, 0.43, 37.44], [-4.34, 4.53, 37.44], [-0.11, 1.26, 37.44], [-5.08, 2.89, 36.11], [-2.97, 2.06, 36.1], [-1.49, 3.73, 36.11], [-2.22, 0.42, 34.8], [-4.33, 4.53, 34.79], [-0.12, 1.26, 34.79], [-5.08, 2.89, 33.41], [-2.97, 2.05, 33.38], [-1.48, 3.73, 33.38], [-2.22, 0.42, 32.19], [-4.26, 4.61, 32.2], [-0.18, 1.17, 32.2]], "relaxed_positions_A": [[-1.42, 0.67, 7.01], [-1.43, 4.15, 8.73], [-2.85, 1.62, 8.69], [-2.85, 0.0, 9.69], [-1.43, 2.48, 9.63], [-1.43, 0.84, 10.61], [-2.85, 3.28, 10.59], [-1.43, 0.82, 12.7], [-2.85, 3.29, 12.7], [-1.43, 0.82, 14.81], [-2.85, 3.29, 14.81], [-2.85, 0.0, 15.76], [-1.43, 2.47, 15.76], [-1.43, 4.12, 16.72], [-2.85, 1.65, 16.72], [-1.43, 4.12, 18.82], [-2.85, 1.65, 18.82], [-1.43, 4.12, 20.93], [-2.85, 1.65, 20.93], [-2.85, 0.0, 21.89], [-1.43, 2.47, 21.89], [-1.43, 0.82, 22.84], [-2.85, 3.29, 22.84], [-1.43, 0.82, 24.95], [-2.85, 3.29, 24.95], [-1.43, 0.81, 27.06], [-2.85, 3.31, 27.04], [-2.85, -0.0, 28.04], [-1.43, 2.47, 27.99], [-1.44, 4.11, 28.98], [-2.85, 1.67, 28.96], [-2.22, 2.9, 30.78], [-4.27, 0.67, 7.01], [-4.28, 4.15, 8.73], [-0.0, 1.62, 8.69], [-0.0, 0.0, 9.69], [-4.28, 2.48, 9.63], [-4.28, 0.84, 10.61], [-0.0, 3.28, 10.59], [-4.28, 0.82, 12.7], [0.0, 3.29, 12.7], [-4.28, 0.82, 14.81], [0.0, 3.29, 14.81], [0.0, 0.0, 15.76], [-4.28, 2.47, 15.76], [-4.28, 4.12, 16.72], [-5.71, 1.65, 16.72], [-4.28, 4.12, 18.82], [-5.71, 1.65, 18.82], [-4.28, 4.12, 20.93], [-5.71, 1.65, 20.93], [0.0, 0.0, 21.89], [-4.28, 2.47, 21.89], [-4.28, 0.82, 22.84], [0.0, 3.29, 22.84], [-4.28, 0.82, 24.95], [0.0, 3.29, 24.95], [-4.28, 0.81, 27.05], [-0.01, 3.31, 27.04], [-0.0, 4.94, 28.03], [-4.28, 2.47, 27.97], [-4.31, 4.09, 28.96], [-5.7, 1.67, 28.94], [-5.06, 2.89, 30.69], [-2.22, 0.42, 53.55], [-4.26, 4.57, 53.56], [-0.17, 1.21, 53.56], [-5.07, 2.89, 52.36], [-2.97, 2.06, 52.39], [-1.47, 3.73, 52.38], [-2.22, 0.42, 50.96], [-4.32, 4.53, 50.98], [-0.11, 1.26, 50.98], [-5.07, 2.89, 49.65], [-2.96, 2.05, 49.65], [-1.48, 3.73, 49.65], [-2.22, 0.42, 48.32], [-4.33, 4.53, 48.32], [-0.11, 1.26, 48.32], [-5.07, 2.89, 46.97], [-2.96, 2.05, 46.97], [-1.48, 3.74, 46.97], [-2.22, 0.42, 45.62], [-4.33, 4.53, 45.62], [-0.11, 1.26, 45.62], [-5.07, 2.89, 44.27], [-2.96, 2.05, 44.27], [-1.48, 3.74, 44.27], [-2.22, 0.42, 42.92], [-4.33, 4.53, 42.92], [-0.11, 1.26, 42.92], [-5.07, 2.89, 41.57], [-2.96, 2.05, 41.58], [-1.48, 3.74, 41.58], [-2.22, 0.42, 40.23], [-4.33, 4.53, 40.23], [-0.11, 1.26, 40.23], [-5.07, 2.89, 38.88], [-2.96, 2.05, 38.88], [-1.48, 3.74, 38.88], [-2.22, 0.42, 37.53], [-4.33, 4.53, 37.53], [-0.11, 1.26, 37.53], [-5.07, 2.9, 36.17], [-2.96, 2.05, 36.17], [-1.48, 3.74, 36.17], [-2.22, 0.42, 34.85], [-4.32, 4.53, 34.85], [-0.12, 1.26, 34.85], [-5.07, 2.89, 33.44], [-2.95, 2.06, 33.42], [-1.49, 3.73, 33.42], [-2.22, 0.42, 32.2], [-4.25, 4.6, 32.21], [-0.19, 1.19, 32.21]], "largest_force_eV_per_A": 0.048}, "notes_on_the_results": {"warnings": ["Alone, the slab of AgCoO₂ has states deep in its gap, as a face that isn't fully reconstructed does. Its bare levels, the dipole and the work may therefore be far from a real surface's, and so may the line-up where the crystals hardly bond.", "Alone, the slab of FeP₂ has states deep in its gap, as a face that isn't fully reconstructed does. Its bare levels, the dipole and the work may therefore be far from a real surface's, and so may the line-up where the crystals hardly bond.", "The joined cell has next to no gap in r²SCAN, so the offsets depend on how the states there are filled.", "The joined cell has rearranged, moving an atom of Ag in AgCoO₂ by 1.5 Å, and another search could end elsewhere.", "Alone, the slab of AgCoO₂ has rearranged, moving an atom of Ag by 1.6 Å. Its bare levels are that slab's, and the work is measured against it."]}, "run_times": ["structure search with the learned potential PET-MAD and D3 (115 atoms): 388 s on 16 vCPUs (AMD EPYC).", "r²SCAN+rVV10 potentials and edges of a bulk crystal in our DFT code, 2 runs (6 to 8 atoms): 4 to 7 s each on 16 vCPUs (AMD EPYC).", "HSE06 band edges of a bulk crystal in our DFT code, 2 runs (6 to 8 atoms): 6 to 9 s each on 16 vCPUs (AMD EPYC).", "r²SCAN+rVV10 relaxation of a slab in our DFT code, 3 runs (51 to 115 atoms): 115 to 736 s each on 16 vCPUs (Intel Xeon).", "r²SCAN+rVV10 single point of a slab in our DFT code, 3 runs (51 to 115 atoms): 48 to 112 s each on 16 vCPUs (Intel Xeon)."]}